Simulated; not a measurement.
{"material": "I-42m Cu₂HgGeS₄(001) on Cmc2₁ SrBi₂Ta₂O₉(100)", "family": "junctions of semiconductors and insulators", "design": {"substrate": "SrBi2Ta2O9", "film": "Cu2HgGeS4", "fit": 1}, "method": "One abrupt interface between two stoichiometric slabs in vacuum, at 0 K, with the film strained to the substrate. Indices are on the axes of each space group's standard setting. Each crystal was relaxed beforehand in r²SCAN+rVV10 in VASP. The learned potential PET-MAD ranked its faces and endings, and with D3 chose the arrangement, and but for magnetic metals and some other magnets set the film's thinning and inner displacements and each slab's far face, which DFT holds as they are. r²SCAN+rVV10 in our DFT code (PAW, 480 eV, dipole correction) relaxed up to 6 Å on each side of the interface, and the same atoms of each slab alone, for up to three pairs of endings. The values are those of the pair with the highest work of separation less the cost of its two cuts, which is the potential's less what the bare slabs gain in DFT. Band edges are those of the unstrained bulk crystals in HSE06, plus any spin–orbit shift from r²SCAN in VASP, lined up by the atoms' potentials in each slab's middle, and followed to the interface along any field there.", "check_against_measurements": {"summary": "The valence offsets were compared with published measurements on 103 pairs, whatever face was measured, and the conduction offsets on 40, many of them derived from measured gaps. They were 0.91 and 0.93 eV off (root mean square). Half of the valence offsets were within 0.38 eV, but 19 missed by over 1 eV, and the worst by 3.9 eV. Sorted afterwards, those with a face that is said to be made neutral by a partly filled plane, or with a warning of a field, did no better than predicting no change, and those with a gap of over 6 eV were about 1.2 eV off. The work and the dipole are unchecked. About a fifth of the library was added after this comparison: most of its magnets, ordered alloys and semimetals, every crystal of over 24 atoms, and those with Pr, Nd or a noble gas.", "properties": {"valence offset": {"bar": "missed, with a mean error in a change of 0.92 eV, against a bar of 0.35 and 1.76 for predicting no change", "least_change_taken_as_resolved": "0.95 eV"}, "conduction offset": {"bar": "missed, with a mean error in a change of 0.70 eV, against a bar of 0.35 and 1.42 for predicting no change", "least_change_taken_as_resolved": "0.95 eV"}}}, "warnings": ["Spin–orbit coupling may close or invert Cu₂HgGeS₄'s gap, which these edges don't allow for, so they may be out by a few tenths of an eV.", "Only those faces of SrBi₂Ta₂O₉ that have small cells were tried, so it may have one of lower energy.", "Nothing tests how far the two crystals would react in time, or whether this interface could be grown. Other faces, endings or oxygen contents can give very different values."], "caution": "Some of these results are doubtful; see the notes after them.", "substrate": {"formula": "SrBi2Ta2O9", "space_group": "Cmc2_1", "lattice_lengths_A": [24.755, 5.533, 5.518], "face": "(100)", "cells_in_the_ending": 1, "outer_planes_before_relaxing": "O₂, Bi₂ at 1.3 Å, O₂ at 2.3 Å (the cut goes through a plane of O₄, and leaves it partly filled, with O₂)", "on_the_relaxed_bare_face": "each element's outermost atom lies at a depth of 0.0 Å for O, 1.1 Å for Bi, 4.2 Å for Ta and 6.3 Å for Sr", "hse06_gap_eV": 3.74, "r2scan_rvv10_gap_without_spin_orbit_coupling_eV": 2.9, "spin_orbit_coupling_included": true, "bare_ionisation_energy_eV": 8.59, "bare_electron_affinity_eV": 4.86}, "film": {"formula": "Cu2HgGeS4", "space_group": "I-42m", "lattice_lengths_A": [5.491, 5.491, 10.44], "face": "(001)", "cells_in_the_ending": 1, "outer_planes_before_relaxing": "Cu, S₂ at 1.2 Å, HgGe at 2.6 Å (the cut goes through a plane of Cu₂, and leaves it partly filled, with Cu)", "on_the_relaxed_bare_face": "each element's outermost atom lies at a depth of 0.0 Å for Cu, 0.1 Å for S, 1.5 Å for Hg and 1.6 Å for Ge", "note": "The lattice lengths are the unstrained crystal's, and the bare levels the strained film's.", "hse06_gap_eV": 1.08, "r2scan_rvv10_gap_without_spin_orbit_coupling_eV": 0.31, "spin_orbit_coupling_included": true, "bare_ionisation_energy_eV": 5.5, "bare_electron_affinity_eV": 4.41}, "fit": "1 cell of Cu₂HgGeS₄(001) on 1 of SrBi₂Ta₂O₉(100), with [100] along [001], in 30.5 Å² and 96 atoms; the film is strained by +0.8% and +0.5% in the plane and −0.8% along its normal", "values": {"valence_offset_eV": 3.06, "conduction_offset_eV": 0.41, "work_of_separation_J_per_m2": 0.56, "shortest_distance_across_A": 2.13, "interface_dipole_eV": -0.04, "alignment": "staggered (type II), with the lower conduction edge in SrBi₂Ta₂O₉ and the higher valence edge in Cu₂HgGeS₄"}, "standard_errors": {"valence_offset_eV": 0.2, "conduction_offset_eV": 0.2, "interface_dipole_eV": 0.2}, "definitions": {"valence_offset_eV": "The film's valence edge less the substrate's.", "conduction_offset_eV": "The film's conduction edge less the substrate's.", "work_of_separation_J_per_m2": "The energy to part the interface into two relaxed slabs, with the film still strained.", "shortest_distance_across_A": "The shortest distance between an atom of the substrate and one of the film.", "interface_dipole_eV": "How far joining raises the film's levels against the substrate's, from where a common vacuum level puts them.", "standard_errors": "Rough allowances for tied endings, a field in a slab, charge in r²SCAN's bands or a semimetal's gap on the k-mesh. They aren't statistical, and leave out the method's own error."}, "search": ["the learned potential PET-MAD, with D3's dispersion, relaxed 32 placings, and has a work of separation of 0.61 J/m² for this one", "SrBi₂Ta₂O₉ ends, before relaxing and in one cell of its face, in O₂, Bi₂ at 1.3 Å, O₂ at 2.3 Å (the cut goes through a plane of O₄, and leaves it partly filled, with O₂)", "Cu₂HgGeS₄ ends, before relaxing and in one cell of its face, in Cu, S₂ at 1.2 Å, HgGe at 2.6 Å (the cut goes through a plane of Cu₂, and leaves it partly filled, with Cu)"], "other_endings": [], "bonding": "shortest distance across 2.13 Å (Cu–O, the film's atom first); contacts within 1.17 times their covalent radii and 0.7 Å of both atoms' shortest: Cu–O 3.3 per nm² at 2.13 Å", "structure": {"cell_A": [[5.518, 0.0, 0.0], [0.0, 5.533, 0.0], [0.0, 0.0, 64.0]], "symbols": "O O Bi Bi O O Ta Ta O O O O Sr Sr O O O O O O Ta Ta O O Bi Bi O O O O Bi Bi O O Ta Ta O O O O Sr Sr O O O O Ta Ta O O O O Bi Bi O O Cu S S Hg Ge S S Cu Cu S S Hg Ge S S Cu Cu S S Hg Ge S S Cu Cu S S Hg Ge S S Cu Cu S S Hg Ge S S Cu", "substrate_atoms": 56, "positions_from_the_learned_potential_A": [[1.39, 0.34, 6.6], [4.15, 5.21, 6.6], [5.3, 0.95, 7.71], [2.54, 4.6, 7.7], [2.87, 0.78, 9.01], [0.11, 4.76, 9.01], [2.83, 1.35, 10.81], [0.07, 4.18, 10.81], [4.29, 2.71, 10.75], [1.53, 2.82, 10.76], [1.44, 0.04, 11.27], [4.2, 5.49, 11.27], [2.79, 4.14, 12.89], [0.03, 1.39, 12.89], [0.13, 3.92, 12.89], [2.89, 1.61, 12.89], [4.17, 5.45, 14.6], [1.41, 0.08, 14.6], [1.6, 2.88, 14.99], [4.36, 2.65, 14.99], [0.07, 4.16, 14.99], [2.83, 1.37, 14.99], [0.15, 4.5, 16.84], [2.91, 1.03, 16.84], [2.55, 4.32, 17.83], [5.3, 1.22, 17.83], [1.3, 2.82, 19.05], [4.06, 2.71, 19.05], [4.06, 5.48, 19.11], [1.3, 0.05, 19.11], [5.3, 3.98, 20.32], [2.55, 1.55, 20.32], [2.91, 3.8, 21.32], [0.15, 1.73, 21.32], [2.83, 4.14, 23.17], [0.07, 1.39, 23.17], [4.36, 5.42, 23.17], [1.6, 0.12, 23.17], [1.41, 2.85, 23.55], [4.17, 2.68, 23.55], [2.79, 1.37, 25.27], [0.03, 4.16, 25.27], [0.13, 1.16, 25.27], [2.89, 4.38, 25.27], [4.19, 2.72, 26.88], [1.43, 2.81, 26.88], [0.09, 1.41, 27.33], [2.85, 4.12, 27.32], [1.53, 0.04, 27.42], [4.29, 5.49, 27.42], [0.06, 2.02, 29.13], [2.8, 3.51, 29.13], [3.22, 1.84, 30.5], [0.5, 3.81, 30.29], [4.35, 3.28, 31.45], [1.55, 2.53, 31.51], [5.06, 2.85, 57.4], [3.75, 4.52, 57.28], [0.86, 1.19, 57.28], [2.31, 2.84, 55.96], [5.07, 0.08, 55.82], [3.82, 1.34, 54.44], [0.81, 4.35, 54.44], [2.31, 0.08, 53.27], [5.07, 2.85, 53.28], [1.07, 1.6, 52.09], [3.55, 4.09, 52.09], [5.07, 0.08, 50.69], [2.31, 2.85, 50.68], [1.07, 4.09, 49.28], [3.55, 1.6, 49.28], [5.07, 2.85, 48.09], [2.31, 0.08, 48.1], [3.82, 4.37, 46.91], [0.79, 1.32, 46.91], [2.31, 2.85, 45.51], [5.07, 0.08, 45.51], [3.83, 1.33, 44.1], [0.79, 4.37, 44.1], [2.31, 0.08, 42.92], [5.07, 2.85, 42.92], [1.07, 1.6, 41.73], [3.55, 4.09, 41.73], [5.07, 0.08, 40.33], [2.31, 2.85, 40.33], [1.07, 4.09, 38.92], [3.55, 1.6, 38.92], [5.07, 2.85, 37.74], [2.31, 0.08, 37.73], [3.8, 4.33, 36.57], [0.81, 1.36, 36.58], [2.28, 2.82, 34.97], [5.08, 0.07, 35.24], [3.79, 1.18, 33.78], [0.88, 4.55, 33.79], [5.05, 2.9, 33.36]], "relaxed_positions_A": [[1.39, 0.34, 6.6], [4.15, 5.21, 6.6], [5.3, 0.95, 7.71], [2.54, 4.6, 7.7], [2.87, 0.78, 9.01], [0.11, 4.76, 9.01], [2.83, 1.35, 10.81], [0.07, 4.18, 10.81], [4.29, 2.71, 10.75], [1.53, 2.82, 10.76], [1.44, 0.04, 11.27], [4.2, 5.49, 11.27], [2.79, 4.14, 12.89], [0.03, 1.39, 12.89], [0.13, 3.92, 12.89], [2.89, 1.61, 12.89], [4.17, 5.45, 14.6], [1.41, 0.08, 14.6], [1.6, 2.88, 14.99], [4.36, 2.65, 14.99], [0.07, 4.16, 14.99], [2.83, 1.37, 14.99], [0.15, 4.5, 16.84], [2.91, 1.03, 16.84], [2.55, 4.32, 17.83], [5.3, 1.22, 17.83], [1.3, 2.82, 19.05], [4.06, 2.71, 19.05], [4.06, 5.48, 19.11], [1.3, 0.05, 19.11], [5.3, 3.98, 20.32], [2.55, 1.55, 20.32], [2.91, 3.8, 21.32], [0.15, 1.73, 21.32], [2.83, 4.14, 23.17], [0.07, 1.39, 23.17], [4.36, 5.42, 23.17], [1.6, 0.12, 23.17], [1.41, 2.85, 23.55], [4.17, 2.68, 23.55], [2.79, 1.37, 25.27], [0.03, 4.16, 25.27], [0.13, 1.16, 25.27], [2.89, 4.38, 25.27], [4.2, 2.73, 26.87], [1.44, 2.8, 26.87], [0.09, 1.42, 27.35], [2.85, 4.11, 27.34], [1.52, 0.03, 27.42], [4.28, 5.49, 27.42], [0.05, 2.04, 29.14], [2.8, 3.48, 29.12], [3.23, 1.83, 30.56], [0.51, 3.83, 30.33], [4.32, 3.34, 31.43], [1.53, 2.5, 31.52], [5.05, 2.87, 57.38], [3.75, 4.54, 57.27], [0.85, 1.21, 57.27], [2.31, 2.87, 55.94], [5.06, 0.1, 55.81], [3.81, 1.36, 54.42], [0.8, 4.38, 54.43], [2.31, 0.1, 53.26], [5.06, 2.87, 53.26], [1.06, 1.63, 52.08], [3.55, 4.11, 52.08], [5.07, 0.1, 50.67], [2.31, 2.87, 50.67], [1.06, 4.12, 49.26], [3.55, 1.62, 49.26], [5.06, 2.87, 48.08], [2.3, 0.1, 48.08], [3.82, 4.39, 46.9], [0.79, 1.35, 46.9], [2.31, 2.87, 45.49], [5.07, 0.1, 45.49], [3.82, 1.35, 44.09], [0.79, 4.39, 44.09], [2.3, 0.1, 42.9], [5.06, 2.87, 42.91], [1.06, 1.63, 41.72], [3.55, 4.11, 41.72], [5.07, 0.1, 40.32], [2.31, 2.87, 40.31], [1.06, 4.12, 38.91], [3.55, 1.62, 38.91], [5.06, 2.87, 37.74], [2.31, 0.1, 37.72], [3.81, 4.36, 36.54], [0.8, 1.37, 36.55], [2.28, 2.86, 35.01], [5.08, 0.09, 35.18], [3.76, 1.2, 33.73], [0.89, 4.57, 33.72], [5.05, 2.91, 33.39]], "largest_force_eV_per_A": 0.014}, "notes_on_the_results": {"known_limit": "Our DFT code often warns that a k-mesh, which is shifted off Γ, lacks the crystal's symmetry. For 107 bulk crystals with that warning, the HSE06 gaps were within 0.1 eV of VASP's. Its effect on the slabs is untested. ", "warnings": ["SrBi₂Ta₂O₉'s bare levels, and so the dipole, are those of its partly filled plane, and may be far from a real surface's. So may the line-up, where the crystals hardly bond.", "Cu₂HgGeS₄'s bare levels, and so the dipole, are those of its partly filled plane, and may be far from a real surface's. So may the line-up, where the crystals hardly bond.", "In r²SCAN's narrower gaps the two crystals' bands overlap, so charge that passes between them may make the offsets too small."]}, "run_times": ["structure search with the learned potential PET-MAD and D3 (96 atoms): 192 s on 16 vCPUs (Intel Xeon).", "r²SCAN+rVV10 potentials and edges of a bulk crystal in our DFT code, 2 runs (8 to 28 atoms): 6 to 16 s each on 16 vCPUs (AMD EPYC).", "HSE06 band edges of a bulk crystal in our DFT code (28 atoms): 33 s on 60 vCPUs (AMD EPYC).", "HSE06 band edges of a bulk crystal in our DFT code (8 atoms): 14 s on 16 vCPUs (AMD EPYC).", "r²SCAN+rVV10 relaxation of a slab in our DFT code, 3 runs (40 to 96 atoms): 53 to 779 s each on 16 vCPUs (Intel Xeon).", "r²SCAN+rVV10 single point of a slab in our DFT code, 3 runs (40 to 96 atoms): 52 to 264 s each on 16 vCPUs (Intel Xeon)."]}